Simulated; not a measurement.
{"formula": "Hf3TaB4", "space_group": "Pm", "property": "plasma frequency and Fermi velocity", "method": {"name": "r²SCAN", "program": "The DFT code and BoltzTraP2 26.3.1", "known_error": "In our tests on 28 metals, its plasma frequencies missed the measured ones by 13% in the median and were mostly too high, most of all in the magnets Fe and FeSn, at 1.7 and 2.6 times the measured."}, "notes": ["BoltzTraP2 interpolated the bands from 540 irreducible k-points. The sums over the Fermi surface are at 300 K, without spin–orbit coupling. The plasma frequency is Drude's, unscreened. All electrons are taken to have one mean free path λ, which isn't calculated. Correlations that make electrons heavier are left out."], "structure": {"cell": {"a": 4.866, "b": 3.183, "c": 6.426, "beta": 90.68}, "sites": [["Hf", "1a", 0, 0, 0], ["Hf", "1a", 0.2516, 0, 0.4936], ["Hf", "1b", 0.5031, 0.5, 0.8498], ["Ta", "1b", 0.7499, 0.5, 0.3529], ["B", "1a", 0.4796, 0, 0.1472], ["B", "1a", 0.7761, 0, 0.6385], ["B", "1b", 0.2898, 0.5, 0.2029], ["B", "1b", 0.9693, 0.5, 0.6975]], "relaxed_in": "r²SCAN", "starting_structure": "a guess, made by putting other elements into another crystal's structure, and relaxing or resizing it with learned potentials"}, "values": {"plasma_frequency_eV": 4.67, "rms_fermi_velocity_1e5_m_per_s": 5.51, "resistivity_times_mean_free_path_1e-16_ohm_m2": 12.9, "lowest_plasma_frequency_eV": 3.5, "highest_plasma_frequency_eV": 6.33, "resistivity_times_mean_free_path_along_best_axis_1e-16_ohm_m2": 7.13, "resistivity_times_mean_free_path_along_worst_axis_1e-16_ohm_m2": 22.3}, "ground_state": {"method": "r²SCAN", "program": "dft", "energy_above_hull_meV_per_atom": 12, "magnetic_order": "none"}, "notes_on_the_results": {"notes": ["The plasma frequency is 6.33 eV along b, 3.61 at 22° from [101] and 3.50 at 6° from [10−1], with a root mean square of 4.67. On their own k-mesh, these sums have 0.34 states per eV and atom at the Fermi level.", "The resistivity times λ is 7.13 × 10⁻¹⁶ Ω m² along b, 21.0 at 16° from the normal to the bc plane and 22.3 at 16° from c, with a harmonic mean of 12.9."]}, "run_times": {"this_property": ["r²SCAN single point with band energies, 3 runs (8 atoms, 420 k-points): from 12 s (bands at 198 k-points) to 17 s (bands at 320 k-points) on 16 vCPUs (AMD EPYC), summing to 43 s.", "BoltzTraP2, band interpolation and Boltzmann transport, 2 runs (8 atoms, 4 bands): 4 s (198 irreducible k-points) and 6 s (540 irreducible k-points) on 4 vCPUs (Intel Xeon).", "Together these used 12 vCPU-minutes."]}}